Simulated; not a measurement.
{"property": "local vibrational modes of a defect", "host": "wurtzite GaN", "formula": "GaN", "defect": "Al on a site of Ga paired with an interstitial N", "symbol": "Al_Ga–N_i", "charge": "0", "space_group_of_the_host": "P6_3mc", "series": ["Local modes of an interstitial N paired with another defect, in wurtzite GaN", "Local modes of Al_Ga–N_i in wurtzite GaN, by charge", "Local modes of Al_Ga–N_i(0) across hosts"], "method": "Every value is calculated by DFT, and not measured, in the plane-wave PAW program VASP 6.6.1, and is in the meta-GGA r²SCAN unless it's under another method's name. The cell has 72 sites, on the lattice of r²SCAN in our DFT code, with one mean-value k-point, a cutoff of 500 eV and the PAW files Al, Ga_d_GW and N_GW_new. Each run began with a rough one in PBEsol. The form and spin that it starts from were the lowest at this charge in HSE06, in a search of many sites, shapes and spins in our DFT code, on an earlier build, in which this charge is stable for some Fermi levels. That leaves out states whose carrier spreads into the host's bands. Such a search misses a lower form in about 4% of cases. r²SCAN relaxed that start, and moved each light atom (N#2 and Al#1) by ±0.02 Å along three axes. The other force constants began as the perfect supercell's in r²SCAN, with guessed springs for new bonds. Those that a local mode needs were then calculated, by further moves along it, until at least 95% of it lay along calculated moves. That analysis is by our own code. To compare methods, the screened hybrid HSE06 and the GGAs PBEsol and RPBE were each set to relax the defect in that cell, and to move it there along the highest of those modes, up to three (only the highest of a degenerate set), allowing for a small change in their shape. All keep that one lattice. Each method's own would change its values. There is no dispersion term, spin–orbit coupling, temperature or zero-point expansion of the lattice.", "lab_check": "For modes of heavier atoms, r²SCAN passed a check against 45 measured lines in semiconductors, with none in an oxide. It found no mode for one. Its harmonic values of the rest were 2.0% off on average and 9% at worst, and its changes between defects in one host were 8% off, with the right sign in 269 of the 270 that were over 3%. HSE06 was about 2% off, and PBEsol and RPBE 3 to 4% too low. Over both H and heavier atoms, 45 isotope shifts were 4.6% off. Most of the measured lines were read in abstracts, reviews and tables, and no mode in a gap of the host's bands was among them.", "known_error": "In 95 defects in oxides, nitrides and other crystals with wide gaps, a cell of about twice this size changed local modes by 0.5% on average and 2.6% at most, but for one that relaxed otherwise. A 2×2×2 k-mesh changed those of about 120 defects by 0.2% on average and 3% at most. Harder PAW files at 950 eV changed 115 defects' modes by 0.5% on average and 7% at most. Moving every atom changed three defects' by at most 0.2%. A mode near a band's edge can count as local in one cell and not in another, and one can be missed if it's weakly localised, above all in a gap, or if it lies mostly on a displaced neighbour. Under 1,000 cm⁻¹ HSE06's values, which come from its forces, are now and then rough. ", "definitions": "A local mode here lies outside the perfect crystal's phonon bands (over 1% above their top, or in a gap and 2.5% clear of them), and has at least 30% of its kinetic energy on the light atoms and their neighbours. The defect's other atoms may have modes of their own, which are given apart, and only where they were calculated and lie over 2% above the bands. The point group is that of the atoms within about 3 Å of the defect, to 0.05 Å. Modes that it makes degenerate are given as one, at their mean, since the cell's shape and its k-points can split them, and can lower the point group too. Wavenumbers are harmonic unless they're called anharmonic, and are for each element's commonest isotope. Whether a mode shows in infrared absorption or Raman scattering isn't calculated. A light atom's force constants and own wavenumbers are with every other atom held, along its three principal axes, and aren't lines of a spectrum. Its quartiles are those of the wavenumbers among which its kinetic energy along that axis is shared once all atoms move. Inside the host's bands these are rough, since they rest mostly on the perfect crystal's force constants, and are no sharp lines. A small v is a vacancy.", "structure_in_r²SCAN": {"shape": "One Al lies on a 4-fold site of Ga, with 5 N at 1.85 to 2.11 Å. One N lies 0.75 Å from a 4-fold site of N, with 1 N at 1.37 Å, 1 Al at 1.85 Å and 1 Ga at 1.86 Å. Those two atoms are 1.85 Å apart. Of the host's other atoms, these have drawn apart: Ga–N from 1.95 to 2.94 Å.", "point_group": "C1", "atoms_Å": {"Al#1": "0.000 0.000 0.000", "N#2": "0.620 -0.113 1.738", "N#3": "-0.666 0.285 1.978", "Ga#4": "1.799 -1.084 2.795", "N#5": "-0.034 1.794 -0.540", "N#6": "-1.569 -0.930 -0.521", "N#7": "1.546 -0.965 -0.599", "Ga#8": "1.542 2.704 0.131", "Ga#9": "-0.136 1.996 2.758", "Ga#10": "-1.831 -0.961 2.805"}, "largest_force_left_eV/Å": 0.007}, "electrons_in_r²SCAN": {"net_spin_μB": 1, "moments_in_the_atoms'_spheres_μB": {"N#2": 0.42, "N#3": 0.2}, "least_gap_within_one_spin_at_the_k_point_eV": 1.25, "energies_of_other_net_spins_above_it_unrelaxed_eV": {"3 μB": 2.85}}, "top_of_the_host's_phonon_bands_in_r²SCAN": "742 cm⁻¹, from the force constants of a perfect cell of 156 sites. Those lack the long-range field of the longest longitudinal optical waves, which may lie higher, or in a gap. Without that field a gap among the optical bands can also close, and a mode in it then isn't listed.", "local_modes": [{"r²SCAN_wavenumber_cm⁻¹": 1242, "degeneracy": 1, "lies": "67% above the host's phonon bands", "motion": "It mainly stretches N#3–N#2.", "shares_of_its_kinetic_energy": {"N#2": 0.55, "N#3": 0.44}, "moves_for_a_longest_of_1": {"Al#1": "0.00 0.00 -0.05", "N#2": "0.93 -0.38 -0.02", "N#3": "-0.85 0.20 0.22"}, "changes_of_bonds_with_those_moves": {"N#2–N#3": 1.88, "Al#1–N#2": 0.36, "N#2–Ga#4": -0.81, "Al#1–N#3": 0.55}, "direction_of_N#2's_move": "89° from the c axis", "isotopes_in_r²SCAN": [{"change": "¹⁵N in place of ¹⁴N at N#2", "wavenumber_cm⁻¹": 1219, "shift_cm⁻¹": -22.8}, {"change": "¹⁵N in place of ¹⁴N at N#3", "wavenumber_cm⁻¹": 1224, "shift_cm⁻¹": -18.2}], "by_method_cm⁻¹": {"r²SCAN": 1242, "HSE06": 1312, "PBEsol": 1232, "RPBE": 1207}, "methods'_range_as_%_of_their_mean": 8.4}, {"r²SCAN_wavenumber_cm⁻¹": 808, "degeneracy": 1, "lies": "9% above the host's phonon bands", "motion": "It's shared by Al#1 and N#2.", "shares_of_its_kinetic_energy": {"N#2": 0.64, "Al#1": 0.17, "N#3": 0.1, "Ga#4": 0.02}, "moves_for_a_longest_of_1": {"Al#1": "-0.15 0.05 -0.33", "N#2": "0.20 -0.23 0.95", "N#3": "0.35 0.14 -0.11", "Ga#4": "-0.04 0.04 -0.05", "N#5": "-0.02 -0.06 0.06", "N#6": "0.07 0.04 0.05", "N#7": "0.10 -0.07 -0.06"}, "changes_of_bonds_with_those_moves": {"N#2–N#3": -0.23, "Al#1–N#2": 1.34, "N#2–Ga#4": -0.87, "Al#1–N#5": -0.22, "Al#1–N#6": -0.28, "Al#1–N#7": 0.18}, "direction_of_N#2's_move": "18° from the c axis", "isotopes_in_r²SCAN": [{"change": "¹⁵N in place of ¹⁴N at N#2", "wavenumber_cm⁻¹": 791, "shift_cm⁻¹": -17.0}, {"change": "¹⁵N in place of ¹⁴N at N#3", "wavenumber_cm⁻¹": 805, "shift_cm⁻¹": -2.6}], "by_method_cm⁻¹": {"r²SCAN": 808, "HSE06": 816, "PBEsol": 794, "RPBE": 779}, "methods'_range_as_%_of_their_mean": 4.7}, {"r²SCAN_wavenumber_cm⁻¹": 472, "degeneracy": 1, "lies": "in the gap between the host's phonon bands, from 342 to 538 cm⁻¹", "shares_of_its_kinetic_energy": {"N#3": 0.29, "Al#1": 0.25, "N#2": 0.18, "Ga#4": 0.1, "Ga#9": 0.02, "N#6": 0.02}, "moves_for_a_longest_of_1": {"Al#1": "-0.27 -0.08 -0.60", "N#2": "-0.36 0.69 0.12", "N#3": "-0.39 0.48 0.79", "Ga#4": "0.17 -0.14 0.14", "N#5": "-0.14 0.03 -0.05", "N#6": "-0.25 -0.03 0.04", "N#7": "-0.23 0.04 0.10", "Ga#9": "0.00 -0.12 -0.05", "Ga#10": "0.06 0.02 -0.07"}, "changes_of_bonds_with_those_moves": {"Al#1–N#2": 0.6, "N#2–Ga#4": 0.78, "Al#1–N#6": -0.21, "Al#1–N#7": -0.25, "Al#1–N#3": 1.41}, "direction_of_Al#1's_move": "25° from the c axis", "isotopes_in_r²SCAN": [{"change": "¹⁵N in place of ¹⁴N at N#2", "wavenumber_cm⁻¹": 469, "shift_cm⁻¹": -3.0}, {"change": "¹⁵N in place of ¹⁴N at N#3", "wavenumber_cm⁻¹": 468, "shift_cm⁻¹": -4.6}], "by_method_cm⁻¹": {"r²SCAN": 472, "HSE06": 462, "PBEsol": 453, "RPBE": 469}, "methods'_range_as_%_of_their_mean": 4.1}, {"r²SCAN_wavenumber_cm⁻¹": 403, "degeneracy": 1, "lies": "in the gap between the host's phonon bands, from 342 to 538 cm⁻¹", "shares_of_its_kinetic_energy": {"N#3": 0.4, "Al#1": 0.16, "Ga#4": 0.1, "Ga#9": 0.09, "Ga#10": 0.08}, "moves_for_a_longest_of_1": {"Al#1": "0.13 -0.07 -0.43", "N#2": "-0.05 0.14 -0.12", "N#3": "-0.36 -0.01 -0.93", "Ga#4": "0.14 -0.14 0.10", "N#5": "0.04 0.07 -0.13", "N#6": "-0.03 -0.09 -0.19", "N#7": "0.14 -0.08 -0.08", "Ga#9": "0.03 0.18 0.12", "Ga#10": "-0.07 -0.13 0.14"}, "changes_of_bonds_with_those_moves": {"N#2–N#3": 0.1, "Al#1–N#2": 0.23, "N#2–Ga#4": 0.39, "Al#1–N#3": -0.31}, "isotopes_in_r²SCAN": [{"change": "¹⁵N in place of ¹⁴N at N#3", "wavenumber_cm⁻¹": 398, "shift_cm⁻¹": -5.3}]}, {"r²SCAN_wavenumber_cm⁻¹": 400, "degeneracy": 1, "lies": "in the gap between the host's phonon bands, from 342 to 538 cm⁻¹", "shares_of_its_kinetic_energy": {"Al#1": 0.48, "N#5": 0.1, "Ga#8": 0.07, "N#6": 0.03, "N#2": 0.02}, "moves_for_a_longest_of_1": {"Al#1": "-0.11 -0.99 0.12", "N#2": "0.20 0.21 0.07", "N#3": "0.08 -0.10 -0.01", "Ga#4": "-0.06 0.00 -0.07", "N#5": "0.02 -0.62 0.14", "N#6": "-0.22 -0.27 -0.05", "N#7": "0.09 -0.25 -0.01", "Ga#8": "0.16 0.18 0.05", "Ga#9": "0.00 0.02 0.04"}, "changes_of_bonds_with_those_moves": {"N#2–Ga#4": -0.13, "Al#1–N#5": 0.35, "Al#1–N#6": -0.21, "Al#1–N#7": -0.16}, "direction_of_Al#1's_move": "83° from the c axis", "isotopes_in_r²SCAN": [{"change": "¹⁵N in place of ¹⁴N at N#2", "wavenumber_cm⁻¹": 400, "shift_cm⁻¹": -0.3}]}, {"r²SCAN_wavenumber_cm⁻¹": 380, "degeneracy": 1, "lies": "in the gap between the host's phonon bands, from 342 to 538 cm⁻¹", "shares_of_its_kinetic_energy": {"Al#1": 0.31, "N#2": 0.18, "N#3": 0.12, "N#6": 0.04, "Ga#10": 0.04, "Ga#9": 0.02}, "moves_for_a_longest_of_1": {"Al#1": "-0.90 0.11 -0.26", "N#2": "0.60 -0.25 -0.76", "N#3": "0.71 -0.41 -0.01", "Ga#4": "-0.09 0.03 0.10", "N#5": "-0.12 0.11 -0.05", "N#6": "-0.42 -0.11 -0.12", "N#7": "-0.29 0.05 -0.11", "Ga#8": "0.02 0.05 0.01", "Ga#9": "0.01 0.15 0.05", "Ga#10": "-0.18 -0.06 0.05"}, "changes_of_bonds_with_those_moves": {"N#2–Ga#4": -0.1, "Al#1–N#6": -0.32, "Al#1–N#7": 0.47, "Al#1–N#3": -0.35}, "direction_of_Al#1's_move": "74° from the c axis", "isotopes_in_r²SCAN": [{"change": "¹⁵N in place of ¹⁴N at N#2", "wavenumber_cm⁻¹": 378, "shift_cm⁻¹": -2.4}, {"change": "¹⁵N in place of ¹⁴N at N#3", "wavenumber_cm⁻¹": 379, "shift_cm⁻¹": -1.6}]}], "light_atoms_in_r²SCAN": [{"atom": "N#2", "neighbours_Å": {"N#3": 1.367, "Al#1": 1.849, "Ga#4": 1.858}, "principal_axes": [{"axis": "-0.90 0.41 -0.13", "force_constant_eV/Å²": 49.1, "own_wavenumber_cm⁻¹": 976, "quartiles_cm⁻¹": [470, 1240, 1240]}, {"axis": "-0.19 -0.09 0.98", "force_constant_eV/Å²": 23.8, "own_wavenumber_cm⁻¹": 680, "quartiles_cm⁻¹": [380, 810, 810]}, {"axis": "0.39 0.91 0.16", "force_constant_eV/Å²": 3.51, "own_wavenumber_cm⁻¹": 261, "quartiles_cm⁻¹": [100, 190, 270]}]}, {"atom": "Al#1", "neighbours_Å": {"N#2": 1.849, "N#5": 1.874, "N#6": 1.897, "N#7": 1.918, "N#3": 2.107}, "principal_axes": [{"axis": "0.52 -0.26 0.81", "force_constant_eV/Å²": 25.9, "own_wavenumber_cm⁻¹": 511, "quartiles_cm⁻¹": [380, 400, 620]}, {"axis": "0.34 0.94 0.08", "force_constant_eV/Å²": 22.5, "own_wavenumber_cm⁻¹": 476, "quartiles_cm⁻¹": [380, 400, 620]}, {"axis": "0.78 -0.23 -0.58", "force_constant_eV/Å²": 15.3, "own_wavenumber_cm⁻¹": 393, "quartiles_cm⁻¹": [240, 350, 400]}]}], "bonds_by_method_Å": {"N#2–N#3": {"r²SCAN": 1.367, "HSE06": 1.352, "PBEsol": 1.364, "RPBE": 1.378}, "mean from Al#1 to N#2, N#5, N#6 and N#7": {"r²SCAN": 1.884, "HSE06": 1.885, "PBEsol": 1.89, "RPBE": 1.887}}, "host_crystal": {"primitive_cell_Å": ["3.1839 0.0000 0.0000", "-1.5920 2.7574 0.0000", "0.0000 0.0000 5.1846"], "supercell_matrices": {"72 sites": [[-2, 1, 1], [2, -1, 1], [3, 3, 1]]}}, "run_times": ["r²SCAN relaxation, force constants and local modes, in VASP, in the small cell (73 atoms): 11,763 s on 16 vCPUs (AMD EPYC).", "HSE06 relaxation and displacements, in VASP, in the small cell (73 atoms): 7,137 s on 32 vCPUs (AMD EPYC).", "PBEsol relaxation and displacements, in VASP, in the small cell (73 atoms): 1,549 s on 16 vCPUs (AMD EPYC).", "RPBE relaxation and displacements, in VASP, in the small cell (73 atoms): 1,446 s on 16 vCPUs (AMD EPYC).", "r²SCAN single point at another spin, in VASP, in the small cell (73 atoms): 166 s on 16 vCPUs (Intel Xeon)."]}